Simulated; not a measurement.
{"material": "P4₂/mnm MgF₂(100) on R-3m Bi₂Te₃(0001)", "family": "junctions of semiconductors and insulators", "design": {"substrate": "Bi2Te3", "film": "MgF2", "fit": 1}, "method": "One abrupt interface between two stoichiometric slabs in vacuum, at 0 K, with the film strained to the substrate. Indices are on the axes of each space group's standard setting. Each crystal was relaxed beforehand in r²SCAN+rVV10 in VASP. The learned potential PET-MAD ranked its faces and endings, and with D3 chose the arrangement, and but for magnetic metals and some other magnets set the film's thinning and inner displacements and each slab's far face, which DFT holds as they are. r²SCAN+rVV10 in our DFT code (PAW, 480 eV, dipole correction) relaxed up to 6 Å on each side of the interface, and the same atoms of each slab alone, for up to three pairs of endings. The values are those of the pair with the highest work of separation less the cost of its two cuts, which is the potential's less what the bare slabs gain in DFT. Band edges are those of the unstrained bulk crystals in HSE06, plus any spin–orbit shift, lined up by the atoms' potentials in each slab's middle, and followed to the interface along any field there. The spin–orbit shifts of Bi₂Te₃ are HSE06's own, on that build. They're how far the whole zone's edges move, against the mean potential, when the coupling is turned on.", "check_against_measurements": {"summary": "The valence offsets were compared with published measurements on 103 pairs, whatever face was measured, and the conduction offsets on 40, many of them derived from measured gaps. They were 0.91 and 0.93 eV off (root mean square). Half of the valence offsets were within 0.38 eV, but 19 missed by over 1 eV, and the worst by 3.9 eV. Sorted afterwards, those with a face that is said to be made neutral by a partly filled plane, or with a warning of a field, did no better than predicting no change, and those with a gap of over 6 eV were about 1.2 eV off. The work and the dipole are unchecked. About a fifth of the library was added after this comparison: most of its magnets, ordered alloys and semimetals, every crystal of over 24 atoms, and those with Pr, Nd or a noble gas.", "properties": {"valence offset": {"bar": "missed, with a mean error in a change of 0.92 eV, against a bar of 0.35 and 1.76 for predicting no change", "least_change_taken_as_resolved": "0.95 eV"}, "conduction offset": {"bar": "missed, with a mean error in a change of 0.70 eV, against a bar of 0.35 and 1.42 for predicting no change", "least_change_taken_as_resolved": "0.95 eV"}}}, "known_limit": "Our DFT code often warns that a k-mesh, which is shifted off Γ, lacks the crystal's symmetry. For 107 bulk crystals with that warning, the HSE06 gaps were within 0.1 eV of VASP's. Its effect on the slabs is untested.", "warnings": ["Nothing tests how far the two crystals would react in time, or whether this interface could be grown. Other faces, endings or oxygen contents can give very different values."], "caution": "Some of these results are doubtful; see the notes after them.", "substrate": {"formula": "Bi2Te3", "space_group": "R-3m", "lattice_lengths_A": [4.393, 4.393, 31.582], "face": "(0001)", "cells_in_the_ending": 1, "outer_planes_before_relaxing": "Te, Bi at 1.7 Å", "on_the_relaxed_bare_face": "each element's outermost atom lies at a depth of 0.0 Å for Te and 1.7 Å for Bi", "hse06_gap_eV": 0.08, "r2scan_rvv10_gap_without_spin_orbit_coupling_eV": 0.72, "spin_orbit_coupling_included": true, "bare_ionisation_energy_eV": 5.3, "bare_electron_affinity_eV": 5.21}, "film": {"formula": "MgF2", "space_group": "P4_2/mnm", "lattice_lengths_A": [4.586, 4.586, 3.027], "face": "(100)", "cells_in_the_ending": 1, "outer_planes_before_relaxing": "F, Mg at 0.9 Å, F at 1.8 Å, F at 2.3 Å", "on_the_relaxed_bare_face": "each element's outermost atom lies at a depth of 0.0 Å for F and 0.9 Å for Mg", "note": "The lattice lengths are the unstrained crystal's, and the bare levels the strained film's.", "hse06_gap_eV": 9.63, "r2scan_rvv10_gap_without_spin_orbit_coupling_eV": 8.14, "spin_orbit_coupling_included": false, "bare_ionisation_energy_eV": 11.43, "bare_electron_affinity_eV": 1.79}, "fit": "5 cells of MgF₂(100) on 4 of Bi₂Te₃(0001), with [010] along [1-210], in 66.9 Å² and 180 atoms; the film is strained by +0.6% and −4.2% in the plane and +2.5% along its normal", "values": {"valence_offset_eV": -6.15, "conduction_offset_eV": 3.4, "work_of_separation_J_per_m2": 0.17, "shortest_distance_across_A": 3.19, "interface_dipole_eV": -0.02, "alignment": "straddling (type I), with the lower conduction edge in Bi₂Te₃ and the higher valence edge in Bi₂Te₃"}, "standard_errors": {}, "definitions": {"valence_offset_eV": "The film's valence edge less the substrate's.", "conduction_offset_eV": "The film's conduction edge less the substrate's.", "work_of_separation_J_per_m2": "The energy to part the interface into two relaxed slabs, with the film still strained.", "shortest_distance_across_A": "The shortest distance between an atom of the substrate and one of the film.", "interface_dipole_eV": "How far joining raises the film's levels against the substrate's, from where a common vacuum level puts them."}, "search": ["the learned potential PET-MAD, with D3's dispersion, relaxed 32 placings, and has a work of separation of 0.18 J/m² for this one", "Bi₂Te₃ ends, before relaxing and in one cell of its face, in Te, Bi at 1.7 Å", "MgF₂ ends, before relaxing and in one cell of its face, in F, Mg at 0.9 Å, F at 1.8 Å, F at 2.3 Å"], "other_endings": [], "bonding": "shortest distance across 3.19 Å (F–Te, the film's atom first); contacts within 1.17 times their covalent radii and 0.7 Å of both atoms' shortest: none", "structure": {"cell_A": [[4.393, 0.0, 0.0], [0.0, 15.218, 0.0], [0.0, 0.0, 64.0]], "symbols": "Te Bi Te Bi Te Te Bi Te Bi Te Te Bi Te Bi Te Te Bi Te Bi Te Te Bi Te Bi Te Te Bi Te Bi Te Te Bi Te Bi Te Te Bi Te Bi Te Te Bi Te Bi Te Te Bi Te Bi Te Te Bi Te Bi Te Te Bi Te Bi Te F Mg F F Mg F F Mg F F Mg F F Mg F F Mg F F Mg F F Mg F F Mg F F Mg F F Mg F F Mg F F Mg F F Mg F F Mg F F Mg F F Mg F F Mg F F Mg F F Mg F F Mg F F Mg F F Mg F F Mg F F Mg F F Mg F F Mg F F Mg F F Mg F F Mg F F Mg F F Mg F F Mg F F Mg F F Mg F F Mg F F Mg F F Mg F F Mg F F Mg F", "substrate_atoms": 60, "positions_from_the_learned_potential_A": [[0.01, 0.0, 6.99], [2.2, 1.27, 8.7], [0.0, 2.54, 10.76], [0.0, 0.0, 12.8], [2.2, 1.27, 14.52], [0.0, 2.54, 17.53], [2.2, 3.8, 19.25], [2.2, 1.27, 21.29], [0.0, 2.54, 23.33], [2.2, 3.8, 25.05], [2.2, 1.27, 28.06], [4.39, 2.54, 29.78], [4.38, 0.0, 31.8], [2.19, 1.27, 33.89], [4.37, 2.52, 35.59], [2.2, 3.81, 6.99], [0.01, 5.08, 8.7], [2.2, 6.34, 10.76], [2.2, 3.8, 12.8], [4.39, 5.07, 14.52], [2.2, 6.34, 17.53], [4.39, 7.61, 19.25], [4.39, 5.07, 21.29], [2.2, 6.34, 23.33], [4.39, 7.61, 25.05], [0.0, 5.07, 28.06], [2.2, 6.34, 29.78], [2.21, 3.81, 31.8], [4.38, 5.05, 33.86], [2.21, 6.33, 35.54], [0.01, 7.61, 6.99], [2.2, 8.88, 8.7], [0.0, 10.15, 10.76], [0.0, 7.61, 12.8], [2.2, 8.88, 14.52], [0.0, 10.15, 17.53], [2.2, 11.41, 19.25], [2.2, 8.88, 21.29], [0.0, 10.15, 23.33], [2.2, 11.41, 25.05], [2.2, 8.88, 28.06], [4.39, 10.15, 29.78], [4.38, 7.61, 31.82], [2.19, 8.89, 33.89], [4.38, 10.17, 35.59], [2.2, 11.42, 6.99], [0.01, 12.69, 8.7], [2.2, 13.95, 10.76], [2.2, 11.41, 12.8], [4.39, 12.68, 14.52], [2.2, 13.95, 17.53], [4.39, 15.22, 19.25], [4.39, 12.68, 21.29], [2.2, 13.95, 23.33], [4.39, 15.22, 25.05], [0.0, 12.68, 28.06], [2.2, 13.95, 29.78], [2.2, 11.41, 31.81], [4.38, 12.67, 33.85], [2.2, 13.95, 35.53], [3.83, 4.88, 57.01], [0.08, 6.4, 56.06], [1.16, 4.88, 55.23], [3.3, 6.4, 54.51], [2.34, 4.88, 53.67], [1.4, 6.4, 52.8], [3.6, 4.88, 52.17], [0.14, 6.4, 51.3], [1.04, 4.88, 50.41], [3.24, 6.4, 49.83], [2.33, 4.88, 48.95], [1.43, 6.4, 48.06], [3.62, 4.88, 47.48], [0.14, 6.4, 46.6], [1.04, 4.88, 45.71], [3.24, 6.4, 45.13], [2.33, 4.88, 44.25], [1.4, 6.4, 43.37], [3.58, 4.88, 42.73], [0.14, 6.4, 41.89], [1.1, 4.87, 41.04], [3.36, 6.4, 40.3], [2.28, 4.88, 39.52], [1.54, 6.4, 38.64], [3.83, 7.92, 57.01], [0.08, 9.44, 56.06], [1.16, 7.92, 55.23], [3.3, 9.44, 54.51], [2.34, 7.92, 53.67], [1.4, 9.44, 52.8], [3.6, 7.92, 52.17], [0.14, 9.44, 51.3], [1.04, 7.92, 50.41], [3.24, 9.44, 49.83], [2.33, 7.92, 48.95], [1.43, 9.45, 48.06], [3.62, 7.92, 47.48], [0.14, 9.44, 46.6], [1.04, 7.92, 45.71], [3.24, 9.44, 45.13], [2.33, 7.92, 44.25], [1.4, 9.44, 43.37], [3.58, 7.92, 42.73], [0.14, 9.45, 41.89], [1.1, 7.93, 41.05], [3.36, 9.44, 40.31], [2.28, 7.92, 39.52], [1.69, 9.42, 38.5], [3.83, 10.96, 57.01], [0.08, 12.49, 56.06], [1.16, 10.97, 55.23], [3.3, 12.49, 54.51], [2.34, 10.96, 53.67], [1.4, 12.49, 52.8], [3.6, 10.96, 52.17], [0.14, 12.49, 51.3], [1.04, 10.96, 50.41], [3.24, 12.48, 49.83], [2.33, 10.96, 48.95], [1.43, 12.49, 48.06], [3.62, 10.97, 47.48], [0.14, 12.49, 46.6], [1.04, 10.96, 45.71], [3.24, 12.48, 45.13], [2.33, 10.96, 44.25], [1.4, 12.49, 43.36], [3.59, 10.97, 42.73], [0.14, 12.49, 41.87], [1.1, 10.96, 41.01], [3.35, 12.49, 40.29], [2.29, 10.96, 39.49], [1.62, 12.47, 38.53], [3.83, 14.01, 57.01], [0.08, 0.31, 56.06], [1.16, 14.01, 55.23], [3.3, 0.31, 54.51], [2.34, 14.01, 53.67], [1.4, 0.31, 52.8], [3.6, 14.01, 52.17], [0.14, 0.31, 51.3], [1.04, 14.01, 50.41], [3.24, 0.31, 49.83], [2.33, 14.01, 48.95], [1.43, 0.31, 48.06], [3.62, 14.01, 47.48], [0.14, 0.31, 46.6], [1.04, 14.01, 45.71], [3.24, 0.31, 45.13], [2.33, 14.01, 44.25], [1.4, 0.31, 43.36], [3.59, 14.01, 42.72], [0.14, 0.31, 41.87], [1.1, 14.01, 41.01], [3.35, 0.31, 40.29], [2.27, 14.01, 39.48], [1.63, 0.32, 38.52], [3.83, 1.83, 57.01], [0.08, 3.35, 56.06], [1.16, 1.83, 55.23], [3.3, 3.35, 54.51], [2.34, 1.83, 53.67], [1.4, 3.36, 52.8], [3.6, 1.83, 52.17], [0.14, 3.36, 51.3], [1.04, 1.83, 50.41], [3.24, 3.35, 49.83], [2.33, 1.83, 48.95], [1.43, 3.36, 48.06], [3.62, 1.84, 47.48], [0.14, 3.36, 46.6], [1.04, 1.83, 45.71], [3.24, 3.35, 45.13], [2.33, 1.83, 44.25], [1.4, 3.35, 43.37], [3.59, 1.83, 42.72], [0.14, 3.35, 41.89], [1.1, 1.84, 41.01], [3.36, 3.36, 40.31], [2.29, 1.84, 39.49], [1.68, 3.37, 38.5]], "relaxed_positions_A": [[0.01, 0.0, 6.99], [2.2, 1.27, 8.7], [0.0, 2.54, 10.76], [0.0, 0.0, 12.8], [2.2, 1.27, 14.52], [0.0, 2.54, 17.53], [2.2, 3.8, 19.25], [2.2, 1.27, 21.29], [0.0, 2.54, 23.33], [2.2, 3.8, 25.05], [2.2, 1.27, 28.06], [4.39, 2.54, 29.78], [4.38, 0.01, 31.82], [2.21, 1.27, 33.9], [4.38, 2.53, 35.61], [2.2, 3.81, 6.99], [0.01, 5.08, 8.7], [2.2, 6.34, 10.76], [2.2, 3.8, 12.8], [4.39, 5.07, 14.52], [2.2, 6.34, 17.53], [4.39, 7.61, 19.25], [4.39, 5.07, 21.29], [2.2, 6.34, 23.33], [4.39, 7.61, 25.05], [0.0, 5.07, 28.06], [2.2, 6.34, 29.78], [2.21, 3.81, 31.81], [4.39, 5.06, 33.86], [2.23, 6.34, 35.55], [0.01, 7.61, 6.99], [2.2, 8.88, 8.7], [0.0, 10.15, 10.76], [0.0, 7.61, 12.8], [2.2, 8.88, 14.52], [0.0, 10.15, 17.53], [2.2, 11.41, 19.25], [2.2, 8.88, 21.29], [0.0, 10.15, 23.33], [2.2, 11.41, 25.05], [2.2, 8.88, 28.06], [4.39, 10.15, 29.78], [4.38, 7.62, 31.84], [2.21, 8.89, 33.89], [4.38, 10.16, 35.61], [2.2, 11.42, 6.99], [0.01, 12.69, 8.7], [2.2, 13.95, 10.76], [2.2, 11.41, 12.8], [4.39, 12.68, 14.52], [2.2, 13.95, 17.53], [4.39, 15.22, 19.25], [4.39, 12.68, 21.29], [2.2, 13.95, 23.33], [4.39, 15.22, 25.05], [0.0, 12.68, 28.06], [2.2, 13.95, 29.78], [2.21, 11.42, 31.82], [4.38, 12.68, 33.87], [2.22, 13.96, 35.57], [3.83, 4.88, 56.99], [0.08, 6.4, 56.04], [1.16, 4.88, 55.21], [3.3, 6.4, 54.49], [2.34, 4.88, 53.65], [1.4, 6.4, 52.78], [3.6, 4.88, 52.15], [0.14, 6.4, 51.28], [1.04, 4.88, 50.39], [3.24, 6.4, 49.81], [2.33, 4.88, 48.93], [1.43, 6.4, 48.04], [3.62, 4.88, 47.46], [0.14, 6.4, 46.58], [1.04, 4.88, 45.69], [3.24, 6.4, 45.11], [2.33, 4.88, 44.23], [1.4, 6.4, 43.36], [3.59, 4.88, 42.71], [0.15, 6.4, 41.85], [1.12, 4.87, 41.04], [3.36, 6.4, 40.28], [2.28, 4.88, 39.49], [1.49, 6.4, 38.65], [3.83, 7.92, 56.99], [0.08, 9.44, 56.04], [1.16, 7.92, 55.21], [3.3, 9.44, 54.49], [2.34, 7.92, 53.65], [1.4, 9.44, 52.78], [3.6, 7.92, 52.15], [0.14, 9.44, 51.28], [1.04, 7.92, 50.39], [3.24, 9.44, 49.81], [2.33, 7.92, 48.93], [1.43, 9.44, 48.04], [3.62, 7.92, 47.46], [0.14, 9.44, 46.58], [1.04, 7.92, 45.69], [3.24, 9.44, 45.11], [2.33, 7.92, 44.23], [1.4, 9.44, 43.36], [3.59, 7.92, 42.72], [0.14, 9.45, 41.86], [1.12, 7.93, 41.04], [3.36, 9.44, 40.29], [2.28, 7.92, 39.5], [1.65, 9.43, 38.52], [3.83, 10.96, 56.99], [0.08, 12.49, 56.04], [1.16, 10.96, 55.21], [3.3, 12.49, 54.49], [2.34, 10.96, 53.65], [1.4, 12.49, 52.78], [3.6, 10.96, 52.15], [0.14, 12.49, 51.28], [1.04, 10.96, 50.39], [3.24, 12.48, 49.81], [2.33, 10.96, 48.93], [1.43, 12.49, 48.04], [3.62, 10.97, 47.46], [0.14, 12.49, 46.58], [1.04, 10.96, 45.69], [3.24, 12.48, 45.11], [2.33, 10.96, 44.23], [1.4, 12.49, 43.35], [3.59, 10.97, 42.71], [0.14, 12.49, 41.84], [1.11, 10.96, 41.01], [3.36, 12.49, 40.27], [2.29, 10.96, 39.47], [1.57, 12.47, 38.55], [3.83, 14.01, 56.99], [0.08, 0.31, 56.04], [1.16, 14.01, 55.21], [3.3, 0.31, 54.49], [2.34, 14.01, 53.65], [1.4, 0.31, 52.78], [3.6, 14.01, 52.15], [0.14, 0.31, 51.28], [1.04, 14.01, 50.39], [3.24, 0.31, 49.81], [2.33, 14.01, 48.93], [1.43, 0.31, 48.04], [3.62, 14.01, 47.46], [0.14, 0.31, 46.58], [1.04, 14.01, 45.69], [3.24, 0.31, 45.11], [2.33, 14.01, 44.23], [1.4, 0.31, 43.35], [3.59, 14.01, 42.71], [0.14, 0.31, 41.84], [1.11, 14.01, 41.01], [3.36, 0.31, 40.27], [2.27, 14.01, 39.45], [1.58, 0.32, 38.54], [3.83, 1.83, 56.99], [0.08, 3.35, 56.04], [1.16, 1.83, 55.21], [3.3, 3.35, 54.49], [2.34, 1.83, 53.65], [1.4, 3.35, 52.78], [3.6, 1.83, 52.15], [0.14, 3.36, 51.28], [1.04, 1.83, 50.39], [3.24, 3.35, 49.81], [2.33, 1.83, 48.93], [1.43, 3.36, 48.04], [3.62, 1.84, 47.46], [0.14, 3.36, 46.58], [1.04, 1.83, 45.69], [3.24, 3.35, 45.11], [2.33, 1.83, 44.23], [1.4, 3.35, 43.36], [3.59, 1.83, 42.71], [0.14, 3.35, 41.86], [1.11, 1.84, 41.01], [3.36, 3.36, 40.29], [2.29, 1.84, 39.46], [1.65, 3.37, 38.51]], "largest_force_eV_per_A": 0.079}, "notes_on_the_results": {"warnings": ["Spin–orbit coupling may close or invert Bi₂Te₃'s gap, so its edges may be out by a few tenths of an eV.", "The comparison with measurements had no search of the whole zone, and took every spin–orbit shift from r²SCAN, so it doesn't test how the edges of Bi₂Te₃ are found here."]}, "run_times": ["structure search with the learned potential PET-MAD and D3 (180 atoms): 314 s on 16 vCPUs (AMD EPYC).", "r²SCAN+rVV10 potentials and edges of a bulk crystal in our DFT code, 2 runs (5 to 6 atoms): 3 to 7 s each on 16 vCPUs (AMD EPYC).", "HSE06 band edges of a bulk crystal in our DFT code, 2 runs (5 to 6 atoms): 5 to 10 s each on 16 vCPUs (AMD EPYC, Intel Xeon).", "r²SCAN+rVV10 relaxation of a slab in our DFT code, 3 runs (60 to 180 atoms): 28 to 1,383 s each on 16 vCPUs (AMD EPYC, Intel Xeon).", "r²SCAN+rVV10 single point of a slab in our DFT code, 3 runs (60 to 180 atoms): 54 to 322 s each on 16 vCPUs (AMD EPYC, Intel Xeon).", "HSE06 band edges of Bi₂Te₃, at listed points and over the zone, in our DFT code (5 atoms): 14 s on 16 vCPUs (AMD EPYC).", "HSE06 band edges of Bi₂Te₃ over the zone, without and with spin–orbit coupling, each started from r²SCAN, in our DFT code (5 atoms): 174 s on 16 vCPUs (Intel Xeon).", "HSE06 band edges of MgF₂, at listed points and over the zone, in our DFT code (6 atoms): 9 s on 16 vCPUs (AMD EPYC)."]}